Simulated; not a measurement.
{"title": "Sc dissolved in Ta₅N₆", "series": ["Guests in Ta₅N₆, between the sites", "Guests in Ta₅N₆, on the Ta site", "Sc in conducting nitrides, between the sites", "Sc in conducting nitrides, on a metal's site"], "method": "Plane-wave PAW DFT in our DFT code, in a neutral periodic cell of the ideal crystal, of fixed size, at 0 K, with no zero-point energy or spin–orbit coupling. The learned potential PET-MAD-S 1.6 proposed starting structures, and gives none of the values. r²SCAN relaxed them with quicker settings: a 2×2×1 k-mesh, a smearing of 0.2 eV, coarser grids, larger cores for a host's late metals, and plane waves that fade out around 390 eV. r²SCAN's energies are single points at those structures, on a 7×7×3 mesh (interpolated from a coarser one) with that cutoff at 510 eV and a search for lower electronic and magnetic states, and are extrapolated from a smearing of 0.1 eV to none. PBEsol, RPBE and optB86b-vdW gave single points on the coarse mesh, with spin only where r²SCAN has moments and with those structures stretched to each one's own lattice, and take r²SCAN's correction for the mesh. Tantalum has 13 valence electrons.", "definitions": "A solution energy is that of putting one guest atom in the crystal, and is positive where that costs energy. The guest comes from hexagonal close-packed Sc. A removed host atom joins its own pure element (body-centred cubic Ta; N₂ gas), so energies for different sites aren't for one equilibrium. A relaxation volume is by how much the defect would swell the crystal at a fixed shape (which the bulk modulus also assumes), from the cell's pressure. The strain energy is roughly what that swelling would take off the solution energy, and hasn't been taken off.", "known_errors": "These solution energies haven't been checked against measurements. In tests, a final mesh 1.6 times as dense moved 9 solution energies by 0.03 eV on average (0.9% of their size, and 0.06 eV at most). Cells of twice the size moved 15 solution energies by 0.05 eV on average (1.4% of their size, and 0.19 eV at most). VASP in our DFT code's place moved 9 solution energies by 0.01 eV on average (0.3% of their size, and 0.03 eV at most).", "host": {"name": "Ta₅N₆", "structure": "Nb₅N₆ type, with ordered metal vacancies", "space_group": "P6_3/mcm (193)", "r²SCAN lattice constants, Å": [5.186, 5.186, 10.42], "r²SCAN bulk modulus, GPa": 306, "supercell": "176 sites, at least 10.37 Å from their images", "formation energy, eV per atom": {"r²SCAN": -1.3, "PBEsol": -1.31, "RPBE": -0.93, "optB86b-vdW": -1.3}, "r²SCAN mean Bader charges, e": {"Ta": 2.05, "N": -1.71}}, "sites": {"on the Ta site": {"solution energy, eV": {"against pure Ta": {"r²SCAN": -2.95, "PBEsol": -2.52, "RPBE": -2.6, "optB86b-vdW": -2.67}}, "agreement": "r²SCAN, PBEsol, RPBE and optB86b-vdW put it from -2.95 to -2.52 eV, a spread of 15% of r²SCAN's value.", "in r²SCAN": {"guest's nearest atoms' distances, Å": {"N": [2.16, 2.16, 2.16, 2.16, 2.16, 2.16]}, "guest's Bader charge, e": 1.86, "guest's Bader volume, Å³": 8.0, "guest's moment, μB": 0.0, "relaxation volume, Å³": 1.1, "those distances in the perfect crystal, Å": {"N": [2.13, 2.13, 2.13, 2.13, 2.13, 2.13]}, "guest's distance from the site, Å": 0.0, "largest move of a host atom, Å": 0.04, "strain energy of the fixed cell, eV": 0.0, "atoms around the guest (x y z from it, Å)": "N -1.73 0.06 -1.28; N 0.81 -1.53 -1.29; N 0.92 1.47 -1.29; N -0.81 -1.53 1.29; N 1.73 0.07 1.29; N -0.92 1.47 1.29; Ta 0.00 -2.97 0.00; Ta 2.57 1.48 0.00; Ta -2.57 1.48 0.00; Ta 1.75 -0.05 -2.60; Ta -0.92 -1.49 -2.60; Ta -0.83 1.54 -2.60; Ta 0.92 -1.49 2.60; Ta -1.75 -0.05 2.60; Ta 0.83 1.54 2.60", "each Wyckoff site's energy over the lowest, with the quicker settings, eV": [["4d", 0.0], ["6g", 1.25]]}}, "added, as an interstitial": {"solution energy, eV": {"r²SCAN": -1.38, "PBEsol": -1.62, "RPBE": -0.92, "optB86b-vdW": -1.64}, "agreement": "r²SCAN, PBEsol, RPBE and optB86b-vdW put it from -1.64 to -0.92 eV, a spread of 52% of r²SCAN's value.", "in r²SCAN": {"form": "The guest lies off the sites, 2.17 Å from the nearest.", "guest's nearest atoms' distances, Å": {"N": [2.18, 2.18, 2.18, 2.19, 2.19, 2.19]}, "guest's Bader charge, e": 1.8, "guest's Bader volume, Å³": 8.1, "guest's moment, μB": 0.0, "relaxation volume, Å³": 7.4, "atoms around the guest (x y z from it, Å)": "N 0.89 1.54 1.27; N -0.89 -1.54 -1.27; N 1.78 0.00 -1.27; N -0.89 1.54 -1.27; N -1.78 0.00 1.27; N 0.88 -1.54 1.27; Ta 2.71 1.57 0.00; Ta -2.71 -1.57 0.00; Ta 0.00 3.13 0.00; Ta 0.00 -3.14 0.00; Ta 2.72 -1.57 0.00; Ta -2.72 1.57 0.00; Ta 0.85 -1.47 -2.66; Ta -0.85 1.46 2.66; Ta 1.69 0.00 2.66; Ta 0.85 1.47 -2.66; Ta -1.70 0.00 -2.66; Ta -0.85 -1.47 2.66", "strain energy of the fixed cell, eV": 0.03}}}, "notes_on_the_results": {"doubts": ["In r²SCAN this ideal crystal would gain by forming vacancies at any chemical potentials, so a real one probably differs from it, and nothing is given for an equilibrium."]}, "run_times": ["r²SCAN relaxation of the perfect supercell, in our DFT code (176 atoms): 78 s on 16 vCPUs (AMD EPYC).", "r²SCAN single points at the full cutoff, on the fine mesh with a search for lower electronic states, and on the coarse mesh, in our DFT code (176 atoms): 936 s on 32 vCPUs (Intel Xeon).", "single points in PBEsol, RPBE, optB86b-vdW, in our DFT code (176 atoms): 136 s on 8 vCPUs (AMD EPYC).", "relaxations of a reference crystal or molecule in each functional, in our DFT code, 8 runs (1 to 22 atoms): 5 to 45 s each on 8 vCPUs (AMD EPYC).", "a search for single sites' forms with the learned potential PET-MAD-S 1.6, which only proposes structures (176 atoms): 194 s on 4 vCPUs (AMD EPYC).", "r²SCAN relaxations of one site, in our DFT code (176 atoms): 231 s on 8 vCPUs (AMD EPYC 9755).", "r²SCAN single points at the full cutoff, on the fine mesh with a search for lower electronic states, and on the coarse mesh, in our DFT code, 5 runs (176 to 177 atoms): 38 to 67 s each on one H100.", "single points in PBEsol, RPBE, optB86b-vdW, in our DFT code, 2 runs (176 to 177 atoms): 15 to 43 s each on one H100.", "a search for forms and paths with the learned potential PET-MAD-S 1.6, which only proposes structures (177 atoms): 6,723 s on 8 vCPUs (AMD EPYC).", "a stretch of the search for the lowest path, which is many r²SCAN relaxations and elastic bands, in our DFT code, 2 runs (177 atoms): 198 to 447 s each on one H100.", "a search for forms and paths with the learned potential PET-OMat-S 1.0, which only proposes structures (177 atoms): 4,902 s on 8 vCPUs (AMD EPYC)."]}